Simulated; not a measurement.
{"property": "nucleation of a metal on a surface: a small cluster, flat against heaped", "metal": "Au", "atoms": 4, "substrate": "a free monolayer of MoS₂, with one top S in 16 missing", "series": ["Au clusters on a free monolayer of MoS₂, with one top S in 16 missing, by the number of atoms", "Clusters of 4 atoms on a free monolayer of MoS₂, with one top S in 16 missing, by the metal", "Clusters of 4 Au atoms, by the substrate"], "slab": "The sheet has the bulk crystal's lattice, and one atom is held so that it can't drift. Its cell has 47 atoms.", "method": "Plane-wave PAW DFT, with a dipole correction, a 2×2 k-mesh and 0.03 eV of Gaussian smearing, from which the energies are extrapolated to none. r²SCAN+rVV10 (cutoff 450 eV) chose the structures. PBEsol (420 eV) and rev-vdW-DF2 (420 eV) relaxed those again wherever they give a value, with no wider search. All are on r²SCAN+rVV10's lattice. HSE06+D3(BJ) (420 eV) gives single points on r²SCAN+rVV10's structures. In the DFT code each final energy had a search for lower electronic states with collinear spins, which doesn't try every magnetic order. There is no spin–orbit, zero-point or thermal term, and no vibrations were calculated. The free atom is in each method's lowest state, which needn't be the real atom's.", "search": "The learned potentials PET-MAD-S v1.6.0 and PET-OMat-S v1.0.0 (with D3) and a third one relaxed 502 random, grown and altered starts, and any that split or came within 4.3 Å of its periodic image was dropped. r²SCAN+rVV10 at 450 eV on a 1×1 k-mesh shifted off Γ began to relax 11 of their low structures, and went on with 5, of which 3 had the full settings. A potential also chose some of the relaxations' steps, but every structure here ends on DFT's own forces (at most 0.06 eV/Å, or 0.08 in the other relaxed methods).", "definitions": "A cluster is heaped if an atom sits on top of others, or stands over 1.2 Å above one and clearly further from the slab, so an upright one counts. Any other is called flat, and can be tilted, puckered or even three-dimensional. Either may be a saddle. One under which a bond of the slab has parted counts apart, as reacted. Reactions, alloying and defects weren't searched for. But for their difference, the energies are of the lower of flat and heaped, and a positive binding is a gain.", "known_errors": "This method missed our own marks against measurements. In r²SCAN+rVV10, dimers' binding on metals had a median error of 47% (0.09 eV; always guessing the measured median gives 34%), too strong in 6 of 14, with the right sign in 10 of 11 changes over 0.1 eV. Lone atoms' binding, nearly all on metals, had a median error of 26% (0.53 eV; always guessing the measured median gives 15%), too strong in 21 of 26, with the right sign in 48 of 62 changes over 0.1 eV. Whether the flat cluster of six is the lower gave the observed wetting in 50 of 59 pairs, and wrongly said 'wets' in 9 and 'does not wet' in 0, while guessing that metals alone are wetted gets 50. No nitride, silica or passivated face was among these. A search of twice the effort from another seed, on 25 random pairs of this sort, ended over 0.1 eV lower for 8 of 129 structures and as much higher for 1 (by at most 1.2 eV, or 11% of that one's binding against free atoms). It found 6 forms that the first hadn't, and missed 3. With a denser mesh (and a metal one layer thicker) or a wider sheet, the binding per atom of 12 clusters of four against free atoms moved by at most 0.09 eV (2%). Heaped less flat moved by at most 0.11 eV (10% of its mean size), but for one case whose new search missed the lowest heap, by 2.0 eV.", "doubts": ["The lone adatom sits in the cell's one vacancy, so a binding against lone adatoms or smaller clusters sets one cluster on one vacancy against parts that each have their own. It's far weaker than the binding of an atom that arrives over the perfect sheet, and a negative value doesn't mean that the atoms repel."], "energies_eV": {"binding per atom, against lone adatoms": {"r²SCAN+rVV10": -0.54, "PBEsol": -0.48, "rev-vdW-DF2": -0.43, "HSE06+D3(BJ)": -0.82}, "binding of the last atom, against a lone adatom": {"r²SCAN+rVV10": -0.8, "PBEsol": -0.59, "rev-vdW-DF2": -0.57}, "energy per atom over the bulk metal": {"r²SCAN+rVV10": 1.11, "PBEsol": 0.99, "rev-vdW-DF2": 0.91}, "binding per atom, against free atoms": {"r²SCAN+rVV10": 2.71, "PBEsol": 2.74, "rev-vdW-DF2": 2.46, "HSE06+D3(BJ)": 2.58}, "binding against two clusters, of 2 and 2 atoms": {"r²SCAN+rVV10": -0.51, "PBEsol": -0.42, "rev-vdW-DF2": -0.71, "HSE06+D3(BJ)": -0.62}}, "agreement_on_the_sign": {"binding per atom, against lone adatoms": "all 4 methods agree"}, "forms_not_found": {"flat": "Of the flat structures that r²SCAN+rVV10 followed, 2 became heaped."}, "structures_in_r²SCAN+rVV10": {"surface_cell_ang": [[12.69, 0.0], [-6.35, 10.99]], "heaped": {"shape": "planar", "raised_atoms": 1, "distances_between_neighbours_ang": [2.56, 2.56, 2.73, 2.82, 2.82], "each_atom's_nearest_in_the_slab_ang": ["S 2.40", "Mo 2.78, Mo 2.78, Mo 2.79, S 3.17, S 3.17", "S 2.40", "S 4.43"], "heights_over_the_clean_slab's_highest_atom_but_H_ang": [2.12, 0.51, 2.12, 3.23], "largest_move_of_a_slab_atom_but_H_ang": 0.16, "bader_charge_e": -0.45, "atoms'_Hirshfeld_moments_muB": [0.0, 0.0, 0.0, 0.0], "moment_of_the_cell_muB": 0.0, "highest_filled_and_lowest_empty_level_on_the_mesh_from_the_vacuum_eV": [-5.27, -5.03], "binding_within_the_cluster_lifted_off_and_frozen_eV": 6.59, "binding_of_that_frozen_cluster_to_the_slab_eV": 4.24, "distance_to_its_periodic_image_ang": 8.1, "atoms_from_its_middle_ang": ["Au -1.14 2.00 0.13", "Au -0.11 -0.06 -1.49", "Au 1.16 -1.99 0.13", "Au 0.09 0.05 1.23"], "nearest_slab_atoms_ang": ["S 1.54 -2.85 -2.08", "S -1.70 2.76 -2.08", "Mo -1.66 0.89 -3.58", "Mo -0.06 -1.89 -3.58", "Mo 1.49 0.86 -3.58", "S -1.65 -2.78 -2.04", "S -3.23 -0.04 -2.04", "S 1.48 2.69 -2.05", "S 3.08 -0.06 -2.05"]}}, "states_in_HSE06+D3(BJ)": {"heaped": {"moment_of_the_cell_muB": 0.0, "highest_filled_and_lowest_empty_level_on_the_mesh_from_the_vacuum_eV": [-5.22, -4.73]}, "clean slab": {"band_edges_from_the_vacuum_on_a_3x3_mesh_through_Gamma_eV": [-6.25, -4.62]}}, "lone_adatom": {"binding_against_the_free_atom_eV": {"r²SCAN+rVV10": 3.25, "PBEsol": 3.22, "rev-vdW-DF2": 2.89, "HSE06+D3(BJ)": 3.4}, "in_r²SCAN+rVV10": {"each_atom's_nearest_in_the_slab_ang": ["Mo 2.70, Mo 2.74, Mo 2.74"], "heights_over_the_clean_slab's_highest_atom_but_H_ang": [0.39], "largest_move_of_a_slab_atom_but_H_ang": 0.15, "bader_charge_e": -0.21, "atoms'_Hirshfeld_moments_muB": [0.1], "moment_of_the_cell_muB": 1.0, "highest_filled_and_lowest_empty_level_on_the_mesh_from_the_vacuum_eV": [-4.86, -4.58]}}, "free_atom's_unpaired_electrons": {"r²SCAN+rVV10": 1.0, "PBEsol": 1.0, "rev-vdW-DF2": 1.0, "HSE06+D3(BJ)": 1.0}, "bulk_metal_cohesive_energy_eV": {"r²SCAN+rVV10": 3.82, "PBEsol": 3.73, "rev-vdW-DF2": 3.37}, "clean_slab_in_r²SCAN+rVV10": {"band_edges_from_the_vacuum_on_a_3x3_mesh_through_Gamma_eV": [-6.02, -4.85]}, "other_runs": "Those of the lone adatom, the clean slab and the other references are in this pair's record of two atoms, and each smaller cluster's in its own.", "run_times": ["relaxations with a learned potential, and not DFT, 4 runs (51 atoms): 1 to 16 s each on one shared H100.", "search for a cluster's structures on the learned potential PET-MAD-S v1.6.0 (51 atoms): 199 s on 8 vCPUs (AMD EPYC).", "search for a cluster's structures on the learned potential PET-OMat-S v1.0.0 (51 atoms): 180 s on 8 vCPUs (AMD EPYC).", "r²SCAN+rVV10 points of a first look at a cluster (first steps chosen on PET-MAD-S v1.6.0, corrected to them), in the DFT code, 2 runs (51 atoms): 145 to 171 s each on 8 vCPUs (Intel Xeon).", "r²SCAN+rVV10 points of a first look at a cluster (first steps chosen on PET-OMat-S v1.0.0, corrected to them), in the DFT code, 5 runs (51 atoms): 64 to 357 s each on 8 vCPUs (AMD EPYC, Intel Xeon).", "r²SCAN+rVV10 points of a first look at a cluster, in the DFT code, 4 runs (51 atoms): 56 to 167 s each on 8 vCPUs (AMD EPYC, AMD EPYC 9755).", "r²SCAN+rVV10 points that relax a cluster (first steps chosen on PET-OMat-S v1.0.0, corrected to them), in the DFT code (51 atoms): 359 s on 8 vCPUs (AMD EPYC).", "r²SCAN+rVV10 points that relax a cluster (first steps chosen on PET-MAD-S v1.6.0, corrected to them), in the DFT code (51 atoms): 221 s on 8 vCPUs (Intel Xeon).", "r²SCAN+rVV10 points that relax a cluster, in the DFT code (51 atoms): 29 s on 8 vCPUs (AMD EPYC 9755).", "r²SCAN+rVV10 points that relax a cluster, with the search for lower states (first steps chosen on PET-OMat-S v1.0.0, corrected to them), in the DFT code (51 atoms): 456 s on 16 vCPUs (Intel Xeon).", "r²SCAN+rVV10 points that relax a cluster, with the search for lower states (first steps chosen on PET-MAD-S v1.6.0, corrected to them), in the DFT code (51 atoms): 270 s on 16 vCPUs (Intel Xeon).", "r²SCAN+rVV10 points that relax a cluster, with the search for lower states, in the DFT code (51 atoms): 579 s on 16 vCPUs (Intel Xeon).", "PBEsol points that relax a cluster, with the search for lower states (first steps chosen on PET-MAD-S v1.6.0, corrected to them), in the DFT code (51 atoms): 73 s on 16 vCPUs (AMD EPYC).", "rev-vdW-DF2 points that relax a cluster, with the search for lower states (first steps chosen on PET-MAD-S v1.6.0, corrected to them), in the DFT code (51 atoms): 238 s on 16 vCPUs (Intel Xeon).", "HSE06+D3(BJ) single point of a cluster on its slab, with the search for lower states, in the DFT code (51 atoms): 798 s on 32 vCPUs (AMD EPYC).", "r²SCAN+rVV10 single points of a cluster lifted off its slab, with the search for lower states, in the DFT code (4 atoms): 78 s on 8 vCPUs (AMD EPYC 9755)."]}